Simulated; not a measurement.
{"series": "Adsorption of HBr on β-Si₃N₄(0001)", "what_changes": "how the surface is ended", "about": "These values are gathered from the members' own records, and the series may have further members that aren't given here. A pair of members is compared in the methods that have both. The methods disagree on it if two put it in opposite orders, each by more than any stated margin, and it's otherwise too close to tell if one is within that margin. Signs are counted likewise. A percentage is null where the mean size is within the margin. Agreement between methods doesn't show that they're right.", "quantities": [{"quantity": "adsorption energy, in eV", "methods_and_checks": ["Plane-wave PAW DFT, with one adsorbate in a periodic slab's cell. A learned potential proposed the poses, r²SCAN+rVV10 relaxed the best, and the other functionals took its lowest structure, which they relaxed again on metals and left as it was elsewhere, so another form may be lower in them. Each value is for the lowest structure found in which the adsorbate stays whole, counted from the clean slab and the free adsorbate, and is negative for binding. A member that reacted in every start, or in effect in its lowest structure, is missing. Reactions weren't searched for and no barrier was calculated, so a member with no remark on a lower product may be only metastable too. Members can also differ in their cell, as each one's coverage shows, and unlike surfaces in their slab's thickness and in how fully they're ended."], "members": [{"member": "bare β-Si₃N₄(0001)", "note": "0.7 per nm²; Br bonded to the surface's Si at 2.49 Å; counted from a metastable form of the clean slab; the search also met a lower product of a reaction, at -3.55 eV in r²SCAN+rVV10; its class is unchecked against measurements", "r²SCAN+rVV10": -0.87, "rev-vdW-DF2": -0.79, "RPBE-D3": -0.72, "HSE06-D3": -0.95, "ωB97M-V": -0.83}, {"member": "β-Si₃N₄(0001) with 6.0 Cl and 6.0 NH per nm²", "note": "0.7 per nm²; hydrogen-bonded; its class is unchecked against measurements", "r²SCAN+rVV10": -0.16, "rev-vdW-DF2": -0.15, "RPBE-D3": -0.17, "HSE06-D3": -0.2, "ωB97M-V": -0.17}, {"member": "β-Si₃N₄(0001) with 6.0 F and 6.0 NH per nm²", "note": "0.7 per nm²; no bond to the surface; its class is unchecked against measurements", "r²SCAN+rVV10": -0.26, "rev-vdW-DF2": -0.22, "RPBE-D3": -0.23, "HSE06-D3": -0.29, "ωB97M-V": -0.26}, {"member": "β-Si₃N₄(0001) with 6.0 Si–H and 6.0 NH per nm²", "note": "0.7 per nm²; hydrogen-bonded; the search also met a lower product of a reaction, at -0.66 eV in r²SCAN+rVV10; its class is unchecked against measurements", "r²SCAN+rVV10": -0.35, "rev-vdW-DF2": -0.33, "RPBE-D3": -0.36, "HSE06-D3": -0.38, "ωB97M-V": -0.25}, {"member": "β-Si₃N₄(0001) with 6.0 NH₂ and 6.0 NH per nm²", "note": "0.7 per nm²; no bond to the surface; the search also met a lower product of a reaction, at -1.22 eV in r²SCAN+rVV10; its class is unchecked against measurements", "r²SCAN+rVV10": -0.19, "rev-vdW-DF2": -0.17, "RPBE-D3": -0.2, "HSE06-D3": -0.23, "ωB97M-V": -0.2}, {"member": "β-Si₃N₄(0001) with 6.0 OH and 6.0 NH per nm²", "note": "0.7 per nm²; hydrogen-bonded; counted from a metastable form of the clean slab; its class is unchecked against measurements", "r²SCAN+rVV10": -0.33, "rev-vdW-DF2": -0.29, "RPBE-D3": -0.26, "HSE06-D3": -0.35, "ωB97M-V": -0.24}], "agreement": {"margin": 0.05, "all methods": {"on_each_member's_sign": {"agree": 6, "disagree": 0}, "on_each_pair's_order": {"agree": 8, "disagree": 0, "too_close_to_tell": 7}}, "rev-vdW-DF2 against r²SCAN+rVV10": {"on_each_member's_sign": {"agree": 6, "disagree": 0}, "on_each_pair's_order": {"agree": 12, "disagree": 0, "too_close_to_tell": 3}, "mean_difference": 0.035, "mean_absolute_difference_as_percent_of_the_mean_size": 9.7, "mean_absolute_difference_in_changes_between_members_as_percent_of_their_mean_size": 10.5}, "RPBE-D3 against r²SCAN+rVV10": {"on_each_member's_sign": {"agree": 6, "disagree": 0}, "on_each_pair's_order": {"agree": 11, "disagree": 0, "too_close_to_tell": 4}, "mean_difference": 0.0367, "mean_absolute_difference_as_percent_of_the_mean_size": 13.0, "mean_absolute_difference_in_changes_between_members_as_percent_of_their_mean_size": 26.3}, "HSE06-D3 against r²SCAN+rVV10": {"on_each_member's_sign": {"agree": 6, "disagree": 0}, "on_each_pair's_order": {"agree": 13, "disagree": 0, "too_close_to_tell": 2}, "mean_difference": -0.04, "mean_absolute_difference_as_percent_of_the_mean_size": 11.1, "mean_absolute_difference_in_changes_between_members_as_percent_of_their_mean_size": 8.3}, "ωB97M-V against r²SCAN+rVV10": {"on_each_member's_sign": {"agree": 6, "disagree": 0}, "on_each_pair's_order": {"agree": 9, "disagree": 0, "too_close_to_tell": 6}, "mean_difference": 0.035, "mean_absolute_difference_as_percent_of_the_mean_size": 11.6, "mean_absolute_difference_in_changes_between_members_as_percent_of_their_mean_size": 21.7}}}]}